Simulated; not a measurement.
{"material": "Pnma Sb₂Se₃(100) on Cmc2₁ Sr₂Nb₂O₇(010)", "family": "junctions of semiconductors and insulators", "design": {"substrate": "Sr2Nb2O7", "film": "Sb2Se3", "fit": 1}, "method": "One abrupt interface between two stoichiometric slabs in vacuum, at 0 K, with the film strained to the substrate. Indices are on the axes of each space group's standard setting. Each crystal was relaxed beforehand in r²SCAN+rVV10 in VASP. The learned potential PET-MAD ranked its faces and endings, and with D3 chose the arrangement, and but for magnetic metals and some other magnets set the film's thinning and inner displacements and each slab's far face, which DFT holds as they are. r²SCAN+rVV10 in our DFT code (PAW, 480 eV, dipole correction) relaxed up to 6 Å on each side of the interface, and the same atoms of each slab alone, for up to three pairs of endings. The values are those of the pair with the highest work of separation less the cost of its two cuts, which is the potential's less what the bare slabs gain in DFT. Band edges are those of the unstrained bulk crystals in HSE06, plus any spin–orbit shift from r²SCAN in VASP, lined up by the atoms' potentials in each slab's middle, and followed to the interface along any field there.", "check_against_measurements": {"summary": "The valence offsets were compared with published measurements on 103 pairs, whatever face was measured, and the conduction offsets on 40, many of them derived from measured gaps. They were 0.91 and 0.93 eV off (root mean square). Half of the valence offsets were within 0.38 eV, but 19 missed by over 1 eV, and the worst by 3.9 eV. Sorted afterwards, those with a face that is said to be made neutral by a partly filled plane, or with a warning of a field, did no better than predicting no change, and those with a gap of over 6 eV were about 1.2 eV off. The work and the dipole are unchecked. About a fifth of the library was added after this comparison: most of its magnets, ordered alloys and semimetals, every crystal of over 24 atoms, and those with Pr, Nd or a noble gas.", "properties": {"valence offset": {"bar": "missed, with a mean error in a change of 0.92 eV, against a bar of 0.35 and 1.76 for predicting no change", "least_change_taken_as_resolved": "0.95 eV"}, "conduction offset": {"bar": "missed, with a mean error in a change of 0.70 eV, against a bar of 0.35 and 1.42 for predicting no change", "least_change_taken_as_resolved": "0.95 eV"}}}, "known_limit": "Our DFT code often warns that a k-mesh, which is shifted off Γ, lacks the crystal's symmetry. For 107 bulk crystals with that warning, the HSE06 gaps were within 0.1 eV of VASP's. Its effect on the slabs is untested.", "warnings": ["Nothing tests how far the two crystals would react in time, or whether this interface could be grown. Other faces, endings or oxygen contents can give very different values."], "substrate": {"formula": "Sr2Nb2O7", "space_group": "Cmc2_1", "lattice_lengths_A": [3.961, 26.652, 5.713], "face": "(010)", "cells_in_the_ending": 1, "outer_planes_before_relaxing": "SrO, O at 0.4 Å, Nb at 1.4 Å, O at 1.7 Å", "on_the_relaxed_bare_face": "each element's outermost atom lies at a depth of 0.0 Å for O, 0.7 Å for Sr and 1.3 Å for Nb", "hse06_gap_eV": 4.05, "r2scan_rvv10_gap_without_spin_orbit_coupling_eV": 3.18, "spin_orbit_coupling_included": true, "bare_ionisation_energy_eV": 7.7, "bare_electron_affinity_eV": 3.65}, "film": {"formula": "Sb2Se3", "space_group": "Pnma", "lattice_lengths_A": [11.993, 3.991, 11.636], "face": "(100)", "cells_in_the_ending": 1, "outer_planes_before_relaxing": "Se, SbSe at 0.9 Å, SbSe at 2.0 Å, SbSe at 3.0 Å", "on_the_relaxed_bare_face": "each element's outermost atom lies at a depth of 0.0 Å for Se and 0.9 Å for Sb", "note": "The lattice lengths are the unstrained crystal's, and the bare levels the strained film's.", "hse06_gap_eV": 1.34, "r2scan_rvv10_gap_without_spin_orbit_coupling_eV": 1.12, "spin_orbit_coupling_included": true, "bare_ionisation_energy_eV": 5.46, "bare_electron_affinity_eV": 4.12}, "fit": "1 cell of Sb₂Se₃(100) on 2 of Sr₂Nb₂O₇(010), with [010] along [100], in 45.3 Å² and 128 atoms; the film is strained by −0.8% and −1.8% in the plane and +1.5% along its normal", "values": {"valence_offset_eV": 2.31, "conduction_offset_eV": -0.4, "work_of_separation_J_per_m2": 0.3, "shortest_distance_across_A": 2.85, "interface_dipole_eV": 0.07, "alignment": "straddling (type I), with the lower conduction edge in Sb₂Se₃ and the higher valence edge in Sb₂Se₃"}, "standard_errors": {}, "definitions": {"valence_offset_eV": "The film's valence edge less the substrate's.", "conduction_offset_eV": "The film's conduction edge less the substrate's.", "work_of_separation_J_per_m2": "The energy to part the interface into two relaxed slabs, with the film still strained.", "shortest_distance_across_A": "The shortest distance between an atom of the substrate and one of the film.", "interface_dipole_eV": "How far joining raises the film's levels against the substrate's, from where a common vacuum level puts them."}, "search": ["the learned potential PET-MAD, with D3's dispersion, relaxed 32 placings, and has a work of separation of 0.31 J/m² for this one", "Sr₂Nb₂O₇ ends, before relaxing and in one cell of its face, in SrO, O at 0.4 Å, Nb at 1.4 Å, O at 1.7 Å", "Sb₂Se₃ ends, before relaxing and in one cell of its face, in Se, SbSe at 0.9 Å, SbSe at 2.0 Å, SbSe at 3.0 Å"], "other_endings": [], "bonding": "shortest distance across 2.85 Å (Sb–O, the film's atom first); contacts within 1.17 times their covalent radii and 0.7 Å of both atoms' shortest: Se–Sr 2.2 per nm² at 3.43 Å", "structure": {"cell_A": [[3.961, 0.0, 0.0], [0.0, 11.426, 0.0], [0.0, 0.0, 64.0]], "symbols": "O Sr O Nb O O O Nb Sr O O O O Sr Nb O O O Nb O Sr O O Sr O Nb O O O Nb Sr O O O O Sr Nb O O O Nb O Sr O O Sr O Nb O O O Nb Sr O O O O Sr Nb O O O Nb O Sr O O Sr O Nb O O O Nb Sr O O O O Sr Nb O O O Nb O Sr O Se Sb Se Se Sb Sb Se Se Sb Se Se Sb Se Se Sb Sb Se Se Sb Se Se Sb Se Se Sb Sb Se Se Sb Se Se Sb Se Se Sb Sb Se Se Sb Se", "substrate_atoms": 88, "positions_from_the_learned_potential_A": [[0.0, 1.04, 6.84], [1.98, 2.41, 7.53], [0.0, 3.89, 7.22], [0.0, 5.46, 8.12], [1.98, 11.38, 8.5], [0.0, 1.75, 9.52], [0.0, 4.61, 10.07], [0.01, 2.88, 10.98], [1.99, 0.02, 11.13], [1.98, 2.99, 11.21], [0.0, 1.42, 12.32], [0.0, 4.28, 12.74], [1.98, 0.14, 13.83], [1.98, 2.87, 13.91], [0.0, 0.01, 14.08], [0.0, 1.74, 15.0], [0.0, 4.56, 15.5], [1.98, 2.88, 16.56], [0.0, 2.69, 16.86], [0.0, 1.18, 17.87], [1.98, 5.35, 18.03], [3.96, 3.9, 18.27], [1.98, 1.04, 20.11], [0.0, 2.5, 20.36], [1.98, 4.04, 20.51], [1.98, 5.55, 21.53], [0.0, 0.03, 21.83], [1.98, 1.7, 22.88], [1.98, 4.6, 23.38], [1.98, 2.86, 24.3], [3.96, 0.02, 24.48], [0.0, 3.0, 24.55], [1.98, 1.42, 25.65], [1.98, 4.28, 26.06], [0.0, 0.13, 27.17], [0.0, 2.89, 27.25], [1.99, 0.02, 27.39], [1.98, 1.75, 28.31], [1.98, 4.58, 28.85], [0.0, 2.8, 29.9], [1.98, 2.6, 30.25], [1.98, 1.02, 31.14], [0.0, 5.25, 31.08], [1.98, 3.87, 31.55], [0.0, 6.76, 6.84], [1.98, 8.12, 7.53], [0.0, 9.6, 7.22], [0.0, 11.17, 8.12], [1.98, 5.67, 8.5], [0.0, 7.46, 9.52], [0.0, 10.32, 10.07], [0.01, 8.59, 10.98], [1.99, 5.73, 11.13], [1.98, 8.71, 11.21], [0.0, 7.14, 12.32], [0.0, 9.99, 12.74], [1.98, 5.86, 13.83], [1.98, 8.59, 13.91], [0.0, 5.72, 14.08], [0.0, 7.45, 15.0], [0.0, 10.27, 15.5], [1.98, 8.6, 16.56], [0.0, 8.4, 16.86], [0.0, 6.89, 17.87], [1.98, 11.07, 18.03], [3.96, 9.61, 18.27], [1.98, 6.76, 20.11], [0.0, 8.21, 20.36], [1.98, 9.75, 20.51], [1.98, 11.26, 21.53], [0.0, 5.74, 21.83], [1.98, 7.41, 22.88], [1.98, 10.31, 23.38], [1.98, 8.58, 24.3], [3.96, 5.73, 24.48], [0.0, 8.71, 24.55], [1.98, 7.14, 25.65], [1.98, 9.99, 26.06], [0.0, 5.85, 27.17], [0.0, 8.58, 27.22], [1.98, 5.72, 27.41], [1.98, 7.47, 28.3], [1.98, 10.33, 28.86], [3.96, 8.55, 29.87], [1.98, 8.31, 30.22], [1.98, 6.75, 31.1], [0.0, 10.98, 30.81], [1.98, 9.6, 31.54], [1.96, 2.01, 57.16], [3.94, 3.69, 56.26], [3.94, 10.39, 56.3], [1.97, 5.75, 55.07], [1.96, 0.21, 55.04], [3.94, 7.9, 54.11], [3.95, 2.7, 53.88], [1.96, 9.38, 52.98], [1.96, 4.6, 52.75], [3.94, 6.42, 51.91], [1.96, 0.7, 50.93], [3.94, 10.34, 50.14], [3.94, 3.62, 49.94], [1.97, 8.4, 49.01], [1.96, 2.26, 48.74], [3.95, 6.15, 48.01], [3.94, 11.41, 47.76], [1.97, 4.78, 46.81], [1.97, 9.48, 46.63], [3.95, 7.7, 45.82], [1.97, 1.99, 44.84], [3.95, 3.77, 44.05], [3.95, 10.51, 43.86], [1.96, 5.71, 42.92], [1.97, 0.43, 42.65], [3.94, 7.96, 41.94], [3.95, 2.7, 41.67], [1.96, 9.33, 40.73], [1.97, 4.64, 40.54], [3.94, 6.42, 39.74], [1.97, 0.69, 38.79], [3.95, 10.28, 37.92], [3.95, 3.62, 37.75], [1.97, 8.43, 36.82], [1.97, 2.12, 36.58], [3.94, 5.89, 35.95], [3.95, 0.05, 35.6], [1.96, 4.74, 34.59], [1.97, 9.34, 34.37], [3.95, 7.64, 33.67]], "relaxed_positions_A": [[0.0, 1.04, 6.84], [1.98, 2.41, 7.53], [0.0, 3.89, 7.22], [0.0, 5.46, 8.12], [1.98, 11.38, 8.5], [0.0, 1.75, 9.52], [0.0, 4.61, 10.07], [0.01, 2.88, 10.98], [1.99, 0.02, 11.13], [1.98, 2.99, 11.21], [0.0, 1.42, 12.32], [0.0, 4.28, 12.74], [1.98, 0.14, 13.83], [1.98, 2.87, 13.91], [0.0, 0.01, 14.08], [0.0, 1.74, 15.0], [0.0, 4.56, 15.5], [1.98, 2.88, 16.56], [0.0, 2.69, 16.86], [0.0, 1.18, 17.87], [1.98, 5.35, 18.03], [3.96, 3.9, 18.27], [1.98, 1.04, 20.11], [0.0, 2.5, 20.36], [1.98, 4.04, 20.51], [1.98, 5.55, 21.53], [0.0, 0.03, 21.83], [1.98, 1.7, 22.88], [1.98, 4.6, 23.38], [1.98, 2.86, 24.3], [3.96, 0.02, 24.48], [0.0, 3.0, 24.55], [1.98, 1.42, 25.65], [1.98, 4.28, 26.06], [-0.0, 0.14, 27.17], [-0.0, 2.9, 27.27], [1.98, 0.03, 27.39], [1.98, 1.74, 28.32], [1.98, 4.55, 28.83], [-0.0, 2.82, 29.9], [1.98, 2.63, 30.25], [1.98, 1.05, 31.13], [0.0, 5.28, 31.23], [1.98, 3.89, 31.58], [0.0, 6.76, 6.84], [1.98, 8.12, 7.53], [0.0, 9.6, 7.22], [0.0, 11.17, 8.12], [1.98, 5.67, 8.5], [0.0, 7.46, 9.52], [0.0, 10.32, 10.07], [0.01, 8.59, 10.98], [1.99, 5.73, 11.13], [1.98, 8.71, 11.21], [0.0, 7.14, 12.32], [0.0, 9.99, 12.74], [1.98, 5.86, 13.83], [1.98, 8.59, 13.91], [0.0, 5.72, 14.08], [0.0, 7.45, 15.0], [0.0, 10.27, 15.5], [1.98, 8.6, 16.56], [0.0, 8.4, 16.86], [0.0, 6.89, 17.87], [1.98, 11.07, 18.03], [3.96, 9.61, 18.27], [1.98, 6.76, 20.11], [0.0, 8.21, 20.36], [1.98, 9.75, 20.51], [1.98, 11.26, 21.53], [0.0, 5.74, 21.83], [1.98, 7.41, 22.88], [1.98, 10.31, 23.38], [1.98, 8.58, 24.3], [3.96, 5.73, 24.48], [0.0, 8.71, 24.55], [1.98, 7.14, 25.65], [1.98, 9.99, 26.06], [-0.0, 5.85, 27.16], [-0.0, 8.57, 27.23], [1.98, 5.72, 27.41], [1.98, 7.46, 28.31], [1.98, 10.32, 28.85], [3.96, 8.57, 29.86], [1.98, 8.33, 30.22], [1.98, 6.76, 31.1], [-0.0, 11.02, 30.77], [1.98, 9.62, 31.55], [1.97, 2.04, 57.14], [3.95, 3.72, 56.25], [3.95, 10.42, 56.29], [1.97, 5.78, 55.06], [1.97, 0.24, 55.03], [3.94, 7.93, 54.09], [3.95, 2.73, 53.87], [1.96, 9.41, 52.97], [1.96, 4.63, 52.74], [3.95, 6.45, 51.9], [1.97, 0.73, 50.92], [3.95, 10.38, 50.13], [3.95, 3.65, 49.93], [1.97, 8.43, 48.99], [1.97, 2.29, 48.73], [3.95, 6.18, 48.0], [3.95, 11.44, 47.75], [1.97, 4.82, 46.8], [1.97, 9.51, 46.61], [3.95, 7.73, 45.81], [1.97, 2.02, 44.83], [3.95, 3.8, 44.04], [3.95, 10.54, 43.85], [1.97, 5.74, 42.91], [1.97, 0.46, 42.63], [3.95, 7.99, 41.92], [3.95, 2.73, 41.66], [1.97, 9.36, 40.72], [1.97, 4.67, 40.53], [3.95, 6.45, 39.72], [1.97, 0.74, 38.8], [3.95, 10.33, 37.95], [3.95, 3.65, 37.77], [1.97, 8.46, 36.84], [1.97, 2.18, 36.6], [3.95, 5.97, 35.95], [3.95, 0.08, 35.62], [1.97, 4.78, 34.6], [1.97, 9.38, 34.39], [3.95, 7.67, 33.7]], "largest_force_eV_per_A": 0.024}, "run_times": ["structure search with the learned potential PET-MAD and D3 (128 atoms): 343 s on 16 vCPUs (AMD EPYC).", "r²SCAN+rVV10 potentials and edges of a bulk crystal in our DFT code, 2 runs (20 to 22 atoms): 8 to 27 s each on 16 vCPUs (AMD EPYC).", "HSE06 band edges of a bulk crystal in our DFT code (22 atoms): 18 s on 60 vCPUs (AMD EPYC).", "HSE06 band edges of a bulk crystal in our DFT code (20 atoms): 43 s on 16 vCPUs (AMD EPYC).", "r²SCAN+rVV10 relaxation of a slab in our DFT code, 3 runs (40 to 128 atoms): 39 to 846 s each on 16 vCPUs (AMD EPYC).", "r²SCAN+rVV10 single point of a slab in our DFT code, 3 runs (40 to 128 atoms): 39 to 193 s each on 16 vCPUs (AMD EPYC)."]}